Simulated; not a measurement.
{"formula": "Y3Ni2Ge2", "space_group": "Immm", "property": "Bader charges", "method": {"name": "r²SCAN, with Bader's analysis of the density", "program": "our DFT code", "known_error": "In our tests on over 100 crystals, our DFT code's and VASP's mean charges of an element differed by 0.01 e in the median, and by about 0.3 e at most, in perchlorates, where our DFT code's match a calculation with all the electrons."}, "notes": ["Sites are numbered by element in the order of the structure's list, and are given only where an element's atoms differ by 0.05 e or more.", "A Bader charge is not an oxidation state: in a salt it's usually smaller, and in an alloy it also counts how the atoms share the space.", "Our own script averages the atoms' charges, and gives any maximum of the density on a bond between two like atoms of a non-metal or metalloid to those atoms.", "Electrons between the atoms, as in an electride, count as an atom's unless the density has a maximum there."], "values": {"mean_charges_e": {"Y": 1.65, "Ni": -0.91, "Ge": -1.56}, "charges_of_unlike_sites_e": {"Y1": 1.74, "Y2": 1.6}, "mean_basin_volumes_Å3": {"Y": 16.5, "Ni": 18.8, "Ge": 28.5}}, "structure": {"cell": {"a": 4.128, "b": 4.101, "c": 17.007}, "sites": [["Y", "2a", 0, 0, 0], ["Y", "4j", 0.5, 0, 0.1783], ["Ni", "4i", 0, 0, 0.4329], ["Ge", "4j", 0.5, 0, 0.3598]], "relaxed_in": "r²SCAN", "starting_structure": "a guess, made by putting other elements into a known structure and scaling its cell"}, "ground_state": {"method": "r²SCAN", "program": "our DFT code", "energy_above_hull_meV_per_atom": 43, "magnetic_order": "none"}, "run_times": {"this_property": ["Our DFT code, r²SCAN single point with Bader charges (7 atoms, 576 k-points): 25 s on 4 vCPUs (AMD EPYC)."]}}